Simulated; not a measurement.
{"formula": "Ru2PtGa3", "space_group": "Cmmm", "property": "plasma frequency and Fermi velocity", "method": {"name": "r²SCAN", "program": "The DFT code and BoltzTraP2 26.3.1", "known_error": "In our tests on 28 metals, its plasma frequencies missed the measured ones by 13% in the median and were mostly too high, most of all in the magnets Fe and FeSn, at 1.7 and 2.6 times the measured."}, "notes": ["BoltzTraP2 interpolated the bands from 399 irreducible k-points. The sums over the Fermi surface are at 300 K, without spin–orbit coupling. The plasma frequency is Drude's, unscreened. All electrons are taken to have one mean free path λ, which isn't calculated. Correlations that make electrons heavier are left out."], "values": {"plasma_frequency_eV": 4.97, "rms_fermi_velocity_1e5_m_per_s": 7.98, "resistivity_times_mean_free_path_1e-16_ohm_m2": 16.4, "lowest_plasma_frequency_eV": 4.37, "highest_plasma_frequency_eV": 5.55, "resistivity_times_mean_free_path_along_best_axis_1e-16_ohm_m2": 13.4, "resistivity_times_mean_free_path_along_worst_axis_1e-16_ohm_m2": 20.8}, "structure": {"cell": {"a": 4.196, "b": 12.725, "c": 3.1}, "sites": [["Ru", "4i", 0, 0.3389, 0], ["Pt", "2a", 0, 0, 0], ["Ga", "2c", 0.5, 0, 0.5], ["Ga", "4j", 0, 0.1739, 0.5]], "relaxed_in": "r²SCAN", "starting_structure": "a guess, made by putting other elements into another crystal's structure, and relaxing or resizing it with learned potentials"}, "ground_state": {"method": "r²SCAN", "program": "dft", "energy_above_hull_meV_per_atom": 0, "magnetic_order": "none"}, "notes_on_the_results": {"notes": ["The plasma frequency is 5.55 eV along a, 4.92 along b and 4.37 along c, with a root mean square of 4.97. On their own k-mesh, these sums have 0.20 states per eV and atom at the Fermi level.", "The resistivity times λ is 13.4 × 10⁻¹⁶ Ω m² along a, 16.7 along b and 20.8 along c, with a harmonic mean of 16.4."]}, "run_times": {"this_property": ["r²SCAN single point with band energies, 2 runs (6 atoms, 560 k-points): 13 s (bands at 156 k-points) and 21 s (bands at 320 k-points) on 4 vCPUs (AMD EPYC).", "r²SCAN single point with band energies (6 atoms, 560 k-points, bands at 399 k-points): 9 s on 16 vCPUs (AMD EPYC).", "BoltzTraP2, band interpolation and Boltzmann transport, 2 runs (6 atoms, 5 bands): 9 s (156 irreducible k-points) and 10 s (399 irreducible k-points) on 4 vCPUs (AMD EPYC).", "Together these used 5.9 vCPU-minutes."]}}